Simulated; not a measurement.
{"material": "I4₁/a CaMoO₄(001) on I4/mmm Ba₂ZrS₄(001)", "family": "junctions of semiconductors and insulators", "design": {"substrate": "Ba2ZrS4", "film": "CaMoO4", "fit": 1}, "method": "One abrupt interface between two stoichiometric slabs in vacuum, at 0 K, with the film strained to the substrate. Indices are on the axes of each space group's standard setting. Each crystal was relaxed beforehand in r²SCAN+rVV10 in VASP. The learned potential PET-MAD ranked its faces and endings, and with D3 chose the arrangement, and but for magnetic metals and some other magnets set the film's thinning and inner displacements and each slab's far face, which DFT holds as they are. r²SCAN+rVV10 in our DFT code (PAW, 480 eV, dipole correction) relaxed up to 6 Å on each side of the interface, and the same atoms of each slab alone, for up to three pairs of endings. The values are those of the pair with the highest work of separation less the cost of its two cuts, which is the potential's less what the bare slabs gain in DFT. Band edges are those of the unstrained bulk crystals in HSE06, plus any spin–orbit shift from r²SCAN in VASP, lined up by the atoms' potentials in each slab's middle, and followed to the interface along any field there.", "check_against_measurements": {"summary": "The valence offsets were compared with published measurements on 103 pairs, whatever face was measured, and the conduction offsets on 40, many of them derived from measured gaps. They were 0.91 and 0.93 eV off (root mean square). Half of the valence offsets were within 0.38 eV, but 19 missed by over 1 eV, and the worst by 3.9 eV. Sorted afterwards, those with a face that is said to be made neutral by a partly filled plane, or with a warning of a field, did no better than predicting no change, and those with a gap of over 6 eV were about 1.2 eV off. The work and the dipole are unchecked. About a fifth of the library was added after this comparison: most of its magnets, ordered alloys and semimetals, every crystal of over 24 atoms, and those with Pr, Nd or a noble gas.", "properties": {"valence offset": {"bar": "missed, with a mean error in a change of 0.92 eV, against a bar of 0.35 and 1.76 for predicting no change", "least_change_taken_as_resolved": "0.95 eV"}, "conduction offset": {"bar": "missed, with a mean error in a change of 0.70 eV, against a bar of 0.35 and 1.42 for predicting no change", "least_change_taken_as_resolved": "0.95 eV"}}}, "known_limit": "Our DFT code often warns that a k-mesh, which is shifted off Γ, lacks the crystal's symmetry. For 107 bulk crystals with that warning, the HSE06 gaps were within 0.1 eV of VASP's. Its effect on the slabs is untested.", "warnings": ["Nothing tests how far the two crystals would react in time, or whether this interface could be grown. Other faces, endings or oxygen contents can give very different values."], "substrate": {"formula": "Ba2ZrS4", "space_group": "I4/mmm", "lattice_lengths_A": [4.958, 4.958, 15.764], "face": "(001)", "cells_in_the_ending": 1, "outer_planes_before_relaxing": "S, Ba at 0.3 Å, ZrS₂ at 2.6 Å", "on_the_relaxed_bare_face": "each element's outermost atom lies at a depth of 0.0 Å for S, 0.4 Å for Ba and 2.5 Å for Zr", "hse06_gap_eV": 1.36, "r2scan_rvv10_gap_without_spin_orbit_coupling_eV": 0.9, "spin_orbit_coupling_included": true, "bare_ionisation_energy_eV": 4.93, "bare_electron_affinity_eV": 3.57}, "film": {"formula": "CaMoO4", "space_group": "I4_1/a", "lattice_lengths_A": [5.209, 5.209, 11.305], "face": "(001)", "cells_in_the_ending": 1, "outer_planes_before_relaxing": "O₂, CaMo at 1.0 Å, O₂ at 1.9 Å, O₂ at 2.8 Å", "on_the_relaxed_bare_face": "each element's outermost atom lies at a depth of 0.0 Å for O, 1.0 Å for Mo and 1.0 Å for Ca", "note": "The lattice lengths are the unstrained crystal's, and the bare levels the strained film's.", "hse06_gap_eV": 4.82, "r2scan_rvv10_gap_without_spin_orbit_coupling_eV": 3.75, "spin_orbit_coupling_included": true, "bare_ionisation_energy_eV": 8.58, "bare_electron_affinity_eV": 3.76}, "fit": "1 cell of CaMoO₄(001) on 1 of Ba₂ZrS₄(001), with [010] along [010], in 24.6 Å² and 63 atoms; the film is strained by −4.8% and −4.8% in the plane and +4.2% along its normal", "values": {"valence_offset_eV": -3.02, "conduction_offset_eV": 0.44, "work_of_separation_J_per_m2": 0.75, "shortest_distance_across_A": 2.85, "interface_dipole_eV": 0.62, "alignment": "straddling (type I), with the lower conduction edge in Ba₂ZrS₄ and the higher valence edge in Ba₂ZrS₄"}, "standard_errors": {}, "definitions": {"valence_offset_eV": "The film's valence edge less the substrate's.", "conduction_offset_eV": "The film's conduction edge less the substrate's.", "work_of_separation_J_per_m2": "The energy to part the interface into two relaxed slabs, with the film still strained.", "shortest_distance_across_A": "The shortest distance between an atom of the substrate and one of the film.", "interface_dipole_eV": "How far joining raises the film's levels against the substrate's, from where a common vacuum level puts them."}, "search": ["the learned potential PET-MAD, with D3's dispersion, relaxed 32 placings, and has a work of separation of 0.78 J/m² for this one", "Ba₂ZrS₄ ends, before relaxing and in one cell of its face, in S, Ba at 0.3 Å, ZrS₂ at 2.6 Å", "CaMoO₄ ends, before relaxing and in one cell of its face, in O₂, CaMo at 1.0 Å, O₂ at 1.9 Å, O₂ at 2.8 Å"], "other_endings": [], "bonding": "shortest distance across 2.85 Å (O–Ba, the film's atom first); contacts within 1.17 times their covalent radii and 0.7 Å of both atoms' shortest: O–Ba 8.1 per nm² at 2.85 Å, Ca–S 4.1 per nm² at 2.90 Å", "structure": {"cell_A": [[4.958, 0.0, 0.0], [0.0, 4.958, 0.0], [0.0, 0.0, 56.0]], "symbols": "S Ba Zr S S Ba S S Ba Zr S S Ba S S Ba Zr S S Ba S O O Ca Mo O O O O Ca Mo O O O O Ca Mo O O O O Ca Mo O O O O Ca Mo O O O O Ca Mo O O O O Ca Mo O O", "substrate_atoms": 21, "positions_from_the_learned_potential_A": [[4.95, 4.95, 6.68], [2.49, 2.48, 7.11], [0.0, 4.96, 9.22], [2.48, 4.96, 9.25], [0.01, 2.48, 9.25], [2.48, 2.48, 11.49], [0.0, 0.0, 11.83], [2.48, 2.48, 14.56], [0.0, 0.0, 14.9], [2.48, 2.48, 17.14], [4.96, 2.48, 17.14], [2.48, 4.96, 17.14], [4.96, 4.96, 19.37], [2.48, 2.48, 19.71], [4.96, 4.96, 22.44], [2.48, 2.48, 22.78], [4.96, 4.95, 25.05], [2.48, 4.95, 24.99], [0.0, 2.47, 25.0], [2.47, 2.45, 27.22], [0.0, 0.01, 27.56], [3.76, 4.08, 49.32], [1.15, 0.81, 49.32], [2.46, 2.45, 48.27], [4.94, 4.93, 48.33], [4.11, 1.22, 47.37], [0.81, 3.68, 47.37], [3.25, 3.7, 46.35], [1.66, 1.2, 46.35], [4.94, 2.45, 45.39], [2.46, 4.93, 45.37], [3.7, 0.76, 44.39], [1.22, 4.13, 44.39], [1.24, 1.64, 43.42], [3.69, 3.25, 43.41], [4.94, 4.93, 42.42], [2.46, 2.45, 42.42], [1.66, 3.67, 41.43], [3.26, 1.23, 41.42], [0.78, 1.23, 40.48], [4.14, 3.67, 40.47], [2.46, 4.93, 39.48], [4.94, 2.45, 39.48], [1.2, 3.25, 38.48], [3.72, 1.64, 38.48], [3.72, 4.12, 37.53], [1.21, 0.77, 37.52], [2.46, 2.45, 36.53], [4.94, 4.93, 36.53], [4.14, 1.19, 35.54], [0.78, 3.71, 35.53], [3.26, 3.73, 34.54], [1.66, 1.18, 34.53], [4.94, 2.45, 33.62], [2.46, 4.93, 33.53], [3.64, 0.86, 32.54], [1.29, 4.04, 32.53], [1.15, 1.56, 31.67], [3.78, 3.34, 31.67], [4.94, 4.93, 30.5], [2.46, 2.45, 30.86], [1.72, 3.57, 29.72], [3.19, 1.33, 29.73]], "relaxed_positions_A": [[4.95, 4.95, 6.68], [2.49, 2.48, 7.11], [0.0, 4.96, 9.22], [2.48, 4.96, 9.25], [0.01, 2.48, 9.25], [2.48, 2.48, 11.49], [0.0, 0.0, 11.83], [2.48, 2.48, 14.56], [0.0, 0.0, 14.9], [2.48, 2.48, 17.14], [4.96, 2.48, 17.14], [2.48, 4.96, 17.14], [4.96, 4.96, 19.37], [2.48, 2.48, 19.71], [4.96, 4.96, 22.44], [2.48, 2.48, 22.78], [4.96, 4.95, 25.02], [2.48, 4.95, 25.0], [-0.0, 2.48, 25.02], [2.47, 2.47, 27.24], [-0.0, 0.0, 27.59], [3.76, 4.09, 49.3], [1.15, 0.82, 49.3], [2.46, 2.45, 48.25], [4.94, 4.93, 48.31], [4.11, 1.23, 47.35], [0.81, 3.68, 47.35], [3.26, 3.7, 46.33], [1.66, 1.2, 46.33], [4.94, 2.45, 45.37], [2.46, 4.93, 45.34], [3.71, 0.76, 44.37], [1.22, 4.14, 44.37], [1.25, 1.65, 43.4], [3.69, 3.25, 43.39], [4.94, 4.93, 42.4], [2.46, 2.45, 42.4], [1.66, 3.68, 41.41], [3.26, 1.24, 41.4], [0.78, 1.24, 40.45], [4.14, 3.68, 40.45], [2.46, 4.93, 39.45], [4.94, 2.45, 39.45], [1.21, 3.25, 38.46], [3.73, 1.65, 38.45], [3.72, 4.13, 37.51], [1.21, 0.77, 37.5], [2.46, 2.46, 36.51], [4.94, 4.93, 36.51], [4.14, 1.2, 35.51], [0.78, 3.72, 35.51], [3.27, 3.73, 34.55], [1.66, 1.18, 34.55], [4.94, 2.46, 33.59], [2.46, 4.94, 33.54], [3.64, 0.86, 32.55], [1.29, 4.05, 32.54], [1.15, 1.56, 31.7], [3.78, 3.35, 31.69], [4.94, 4.94, 30.48], [2.46, 2.45, 30.88], [1.72, 3.57, 29.75], [3.2, 1.34, 29.75]], "largest_force_eV_per_A": 0.01}, "notes_on_the_results": {"warnings": ["In the slab of CaMoO₄, the elements' potentials have shifted from the bulk's by amounts that differ by 0.50 eV, and their mean places its edges."]}, "run_times": ["structure search with the learned potential PET-MAD and D3 (63 atoms): 129 s on 16 vCPUs (Intel Xeon).", "r²SCAN+rVV10 potentials and edges of a bulk crystal in our DFT code, 2 runs (7 to 12 atoms): 6 to 7 s each on 16 vCPUs (AMD EPYC).", "HSE06 band edges of a bulk crystal in our DFT code, 2 runs (7 to 12 atoms): 10 s each on 16 vCPUs (AMD EPYC).", "r²SCAN+rVV10 relaxation of a slab in our DFT code, 3 runs (21 to 63 atoms): 26 to 245 s each on 16 vCPUs (AMD EPYC, Intel Xeon).", "r²SCAN+rVV10 single point of a slab in our DFT code, 3 runs (21 to 63 atoms): 17 to 67 s each on 16 vCPUs (AMD EPYC, Intel Xeon)."]}